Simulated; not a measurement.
{"series": "Wet etching by H₃O⁺ (hydrolysis), with 3 further water molecules: [M(OH)₃–NH₂]⁻", "what_changes": "the element M", "about": "These values are gathered from the members' own records, and the series may have further members that aren't given here. A pair of members is compared in the methods that have both. The methods disagree on it if two put it in opposite orders, each by more than any stated margin, and it's otherwise too close to tell if one is within that margin. Signs are counted likewise. A percentage is null where the mean size is within the margin. Agreement between methods doesn't show that they're right.", "quantities": [{"quantity": "the free-energy barrier at 25 °C, in kJ/mol, as the largest rise from the separate reactants, their complex or an intermediate", "methods_and_checks": ["Each cluster is a free molecule, whose name gives the bond that breaks after a dash, or as atoms 1 and 2 of its SMILES, and one step's rate isn't a film's etch rate. The functionals' values are def2-TZVPD single points by PySCF 2.15.1, in SMD water unless another continuum is named, on B3LYP-D4's structures, which a learned potential proposed, and with B3LYP-D4's vibrations. Any CCSD(T) is Psi4 1.11's DLPNO, with MP2's correction to the basis limit and ωB97M-V's solvation. The separate reactants are the cluster alone, and the etchant with its waters, each at 1 mol/L but for water, which is pure. Every method's barrier is along the path whose top is the lowest found by ωB97M-V, though it may start from a minimum beside that path, and every method's highest free energy is on that same path, which needn't be the lowest by the other methods. These calculations missed their check against measurements. ωB97M-V's barriers are 13 kJ/mol (17%) off on average for molecules in water, and order 49 of 53 clearly different pairs rightly, but its differences are about as far off as the measured ones are large. Against films' etch rates it's 27 kJ/mol (30%) off for Si, Ge and their compounds, and 44 (54%) too low for metals' oxides. It orders only 24 of 35 clear pairs of films rightly, and wrongly makes nitride faster than silica in dilute HF, and Ge slower than Si in H₂O₂.", "A metal starts with at most four neighbours here, fewer than it has in many solids, and so may react far more easily than its film. Its levels include its uptake of water, which is taken to be fast, so they aren't like for like with a nonmetal's. It can take up only the case's own few waters, which it shares with any second metal, so it may still have too few.", "Water's own path also runs in such a bath, so a barrier above water's doesn't mean that this etchant slows the step."], "members": [{"member": "[Al(OH)₃–NH₂]⁻", "note": "Hydrolysis.", "ωB97M-V": 29.1, "PBE0-D3(BJ)": 26.5, "r²SCAN-D4": 29.5, "LC-ωPBE-D3(BJ)": 31.1, "CCSD(T)": 30.5, "ωB97M-V in C-PCM": 24.6}, {"member": "[Ga(OH)₃–NH₂]⁻", "note": "Hydrolysis.", "ωB97M-V": 38.9, "PBE0-D3(BJ)": 41.8, "r²SCAN-D4": 36.5, "LC-ωPBE-D3(BJ)": 43.2, "ωB97M-V in C-PCM": 34.3}, {"member": "[In(OH)₃–NH₂]⁻", "note": "Hydrolysis.", "ωB97M-V": 45.0, "PBE0-D3(BJ)": 40.9, "r²SCAN-D4": 44.3, "LC-ωPBE-D3(BJ)": 44.5, "ωB97M-V in C-PCM": 47.1}], "agreement": {"margin": 4.0, "all methods": {"on_each_member's_sign": {"agree": 3, "disagree": 0}, "on_each_pair's_order": {"agree": 2, "disagree": 0, "too_close_to_tell": 1}}, "PBE0-D3(BJ) against ωB97M-V": {"on_each_member's_sign": {"agree": 3, "disagree": 0}, "on_each_pair's_order": {"agree": 2, "disagree": 0, "too_close_to_tell": 1}, "mean_difference": -1.27, "mean_absolute_difference_as_percent_of_the_mean_size": 8.5, "mean_absolute_difference_in_changes_between_members_as_percent_of_their_mean_size": 44.0}, "r²SCAN-D4 against ωB97M-V": {"on_each_member's_sign": {"agree": 3, "disagree": 0}, "on_each_pair's_order": {"agree": 3, "disagree": 0}, "mean_difference": -0.9, "mean_absolute_difference_as_percent_of_the_mean_size": 3.1, "mean_absolute_difference_in_changes_between_members_as_percent_of_their_mean_size": 17.6}, "LC-ωPBE-D3(BJ) against ωB97M-V": {"on_each_member's_sign": {"agree": 3, "disagree": 0}, "on_each_pair's_order": {"agree": 2, "disagree": 0, "too_close_to_tell": 1}, "mean_difference": 1.93, "mean_absolute_difference_as_percent_of_the_mean_size": 6.0, "mean_absolute_difference_in_changes_between_members_as_percent_of_their_mean_size": 30.2}, "ωB97M-V in C-PCM against ωB97M-V": {"on_each_member's_sign": {"agree": 3, "disagree": 0}, "on_each_pair's_order": {"agree": 3, "disagree": 0}, "mean_difference": -2.33, "mean_absolute_difference_as_percent_of_the_mean_size": 9.9, "mean_absolute_difference_in_changes_between_members_as_percent_of_their_mean_size": 42.1}}}, {"quantity": "the path's highest free energy above the separate reactants at 25 °C, in kJ/mol", "methods_and_checks": ["Each cluster is a free molecule, whose name gives the bond that breaks after a dash, or as atoms 1 and 2 of its SMILES, and one step's rate isn't a film's etch rate. The functionals' values are def2-TZVPD single points by PySCF 2.15.1, in SMD water unless another continuum is named, on B3LYP-D4's structures, which a learned potential proposed, and with B3LYP-D4's vibrations. Any CCSD(T) is Psi4 1.11's DLPNO, with MP2's correction to the basis limit and ωB97M-V's solvation. The separate reactants are the cluster alone, and the etchant with its waters, each at 1 mol/L but for water, which is pure. Every method's barrier is along the path whose top is the lowest found by ωB97M-V, though it may start from a minimum beside that path, and every method's highest free energy is on that same path, which needn't be the lowest by the other methods. These calculations missed their check against measurements. ωB97M-V's barriers are 13 kJ/mol (17%) off on average for molecules in water, and order 49 of 53 clearly different pairs rightly, but its differences are about as far off as the measured ones are large. Against films' etch rates it's 27 kJ/mol (30%) off for Si, Ge and their compounds, and 44 (54%) too low for metals' oxides. It orders only 24 of 35 clear pairs of films rightly, and wrongly makes nitride faster than silica in dilute HF, and Ge slower than Si in H₂O₂.", "A metal starts with at most four neighbours here, fewer than it has in many solids, and so may react far more easily than its film. Its levels include its uptake of water, which is taken to be fast, so they aren't like for like with a nonmetal's. It can take up only the case's own few waters, which it shares with any second metal, so it may still have too few.", "Water's own path also runs in such a bath, so a barrier above water's doesn't mean that this etchant slows the step."], "members": [{"member": "[Al(OH)₃–NH₂]⁻", "ωB97M-V": -76.6, "PBE0-D3(BJ)": -79.5, "r²SCAN-D4": -84.4, "LC-ωPBE-D3(BJ)": -73.6, "CCSD(T)": -75.0, "ωB97M-V in C-PCM": -98.6}, {"member": "[Ga(OH)₃–NH₂]⁻", "ωB97M-V": -57.4, "PBE0-D3(BJ)": -60.1, "r²SCAN-D4": -64.9, "LC-ωPBE-D3(BJ)": -53.3, "ωB97M-V in C-PCM": -79.4}, {"member": "[In(OH)₃–NH₂]⁻", "ωB97M-V": -70.3, "PBE0-D3(BJ)": -73.6, "r²SCAN-D4": -79.4, "LC-ωPBE-D3(BJ)": -69.0, "ωB97M-V in C-PCM": -89.2}], "agreement": {"margin": 4.0, "all methods": {"on_each_member's_sign": {"agree": 3, "disagree": 0}, "on_each_pair's_order": {"agree": 3, "disagree": 0}}, "PBE0-D3(BJ) against ωB97M-V": {"on_each_member's_sign": {"agree": 3, "disagree": 0}, "on_each_pair's_order": {"agree": 3, "disagree": 0}, "mean_difference": -2.97, "mean_absolute_difference_as_percent_of_the_mean_size": 4.4, "mean_absolute_difference_in_changes_between_members_as_percent_of_their_mean_size": 3.1}, "r²SCAN-D4 against ωB97M-V": {"on_each_member's_sign": {"agree": 3, "disagree": 0}, "on_each_pair's_order": {"agree": 3, "disagree": 0}, "mean_difference": -8.13, "mean_absolute_difference_as_percent_of_the_mean_size": 11.9, "mean_absolute_difference_in_changes_between_members_as_percent_of_their_mean_size": 8.3}, "LC-ωPBE-D3(BJ) against ωB97M-V": {"on_each_member's_sign": {"agree": 3, "disagree": 0}, "on_each_pair's_order": {"agree": 3, "disagree": 0}, "mean_difference": 2.8, "mean_absolute_difference_as_percent_of_the_mean_size": 4.1, "mean_absolute_difference_in_changes_between_members_as_percent_of_their_mean_size": 14.6}, "ωB97M-V in C-PCM against ωB97M-V": {"on_each_member's_sign": {"agree": 3, "disagree": 0}, "on_each_pair's_order": {"agree": 3, "disagree": 0}, "mean_difference": -21.0, "mean_absolute_difference_as_percent_of_the_mean_size": 30.8, "mean_absolute_difference_in_changes_between_members_as_percent_of_their_mean_size": 16.1}}}]}